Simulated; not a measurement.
{"property": "nucleation of a metal on a surface: a small cluster, flat against heaped", "metal": "Mo", "atoms": 5, "substrate": "TiN(111), with a full layer of F in the places of the next N", "series": ["Mo clusters on TiN(111), with a full layer of F in the places of the next N, by the number of atoms", "Clusters of 5 atoms on TiN(111), with a full layer of F in the places of the next N, by the metal", "Clusters of 5 Mo atoms, by the substrate"], "slab": "The slab was cut from the bulk crystal, with 7 atomic layers, of which 4 are Ti. The lowest 3 are held at the bulk's places. A held layer of O covers its back. Its cell has 108 atoms. The full, ordered layer is an idealised ending.", "method": "Plane-wave PAW DFT, with a dipole correction, a 3×3 k-mesh and 0.15 eV of Gaussian smearing, from which the energies are extrapolated to none. r²SCAN+rVV10 (cutoff 570 eV) chose the structures. RPBE (510 eV) and PBEsol (510 eV) relaxed those again wherever they give a value, with no wider search. All are on r²SCAN+rVV10's lattice. In the DFT code each final energy had a search for lower electronic states with collinear spins, which doesn't try every magnetic order. There is no spin–orbit, zero-point or thermal term, and no vibrations were calculated. The free atom is in each method's lowest state, which needn't be the real atom's.", "search": "The learned potentials PET-MAD-S v1.6.0 and PET-OMat-S v1.0.0 (with D3) and a third one relaxed 486 random, grown and altered starts, and any that split or came within 4.3 Å of its periodic image was dropped. r²SCAN+rVV10 at 450 eV on a 2×2 k-mesh shifted off Γ began to relax 18 of their low structures, and went on with 5, of which 3 had the full settings. A potential also chose some of the relaxations' steps, but every structure here ends on DFT's own forces (at most 0.06 eV/Å, or 0.08 in the other relaxed methods).", "definitions": "A cluster is heaped if an atom sits on top of others, or stands over 1.2 Å above one and clearly further from the slab, so an upright one counts. Any other is called flat, and can be tilted, puckered or even three-dimensional. Either may be a saddle. One under which a bond of the slab has parted counts apart, as reacted. Reactions, alloying and defects weren't searched for. But for their difference, the energies are of the lower of flat and heaped, and a positive binding is a gain.", "known_errors": "This method missed our own marks against measurements. In r²SCAN+rVV10, dimers' binding on metals had a median error of 47% (0.09 eV; always guessing the measured median gives 34%), too strong in 6 of 14, with the right sign in 10 of 11 changes over 0.1 eV. Lone atoms' binding, nearly all on metals, had a median error of 26% (0.53 eV; always guessing the measured median gives 15%), too strong in 21 of 26, with the right sign in 48 of 62 changes over 0.1 eV. Whether the flat cluster of six is the lower gave the observed wetting in 50 of 59 pairs, and wrongly said 'wets' in 9 and 'does not wet' in 0, while guessing that metals alone are wetted gets 50. No nitride, silica or passivated face was among these. A search of twice the effort from another seed, on 25 random pairs of this sort, ended over 0.1 eV lower for 8 of 129 structures and as much higher for 1 (by at most 1.2 eV, or 11% of that one's binding against free atoms). It found 6 forms that the first hadn't, and missed 3. With a denser mesh (and a metal one layer thicker) or a wider sheet, the binding per atom of 12 clusters of four against free atoms moved by at most 0.09 eV (2%). Heaped less flat moved by at most 0.11 eV (10% of its mean size), but for one case whose new search missed the lowest heap, by 2.0 eV.", "doubts": ["Some of these results are doubtful; see the notes after them."], "energies_eV": {"binding per atom, against lone adatoms": {"r²SCAN+rVV10": 2.36, "RPBE": 2.73}, "binding of the last atom, against a lone adatom": {"r²SCAN+rVV10": 3.6, "RPBE": 4.1}, "energy per atom over the bulk metal": {"r²SCAN+rVV10": 3.42, "RPBE": 2.91}, "binding per atom, against free atoms": {"r²SCAN+rVV10": 2.56, "RPBE": 2.74}, "binding against two clusters, of 3 and 2 atoms": {"r²SCAN+rVV10": 4.39, "RPBE": 4.01}}, "agreement_on_the_sign": {"binding per atom, against lone adatoms": "all 2 methods agree"}, "changes_of_form": ["In PBEsol the heaped cluster reacted with the surface."], "forms_not_found": {"flat": "Of the flat structures that r²SCAN+rVV10 followed, 4 became heaped."}, "reacted_over_the_lowest_intact_in_r²SCAN+rVV10_eV": -3.34, "structures_in_r²SCAN+rVV10": {"surface_cell_ang": [[10.35, 0.0], [-5.17, 8.96]], "heaped": {"shape": "three-dimensional", "raised_atoms": 2, "distances_between_neighbours_ang": [2.21, 2.22, 2.29, 2.39, 2.43, 2.48, 2.49, 2.83, 2.88], "each_atom's_nearest_in_the_slab_ang": ["F 2.20", "F 2.33", "F 2.25", "F 3.80", "F 4.36"], "heights_over_the_clean_slab's_highest_atom_but_H_ang": [2.27, 2.44, 2.23, 3.56, 4.31], "largest_move_of_a_slab_atom_but_H_ang": 0.34, "bader_charge_e": 0.98, "atoms'_Hirshfeld_moments_muB": [-0.1, 0.2, 0.5, 0.4, 0.0], "moment_of_the_cell_muB": 1.0, "work_function_eV": 3.12, "binding_within_the_cluster_lifted_off_and_frozen_eV": 10.83, "binding_of_that_frozen_cluster_to_the_slab_eV": 1.99, "distance_to_its_periodic_image_ang": 7.2, "atoms_from_its_middle_ang": ["Mo 1.15 -0.87 -0.69", "Mo -1.34 0.46 -0.53", "Mo 0.98 1.33 -0.73", "Mo -0.61 -1.57 0.60", "Mo -0.17 0.65 1.35"], "nearest_slab_atoms_ang": ["F 1.68 -1.38 -2.76", "F 1.62 2.08 -2.75", "F -1.27 0.39 -2.86"]}, "reacted": {"shape": "three-dimensional", "distances_between_neighbours_ang": [2.28, 2.3, 2.38, 2.43, 2.43, 2.67, 2.9, 2.96, 3.34], "each_atom's_nearest_in_the_slab_ang": ["F 1.94", "F 2.09", "F 2.20, F 2.22, F 2.50", "F 2.18", "F 1.95"], "heights_over_the_clean_slab's_highest_atom_but_H_ang": [1.01, 2.76, 1.15, 1.06, 1.07], "slab_bonds_parted": {"F–Ti": 9}, "largest_move_of_a_slab_atom_but_H_ang": 3.74, "bader_charge_e": 0.96, "atoms'_Hirshfeld_moments_muB": [0.0, 0.0, 0.0, 0.0, 0.0], "moment_of_the_cell_muB": 0.0, "work_function_eV": 4.18, "distance_to_its_periodic_image_ang": 6.6, "atoms_from_its_middle_ang": ["Mo -1.92 0.49 -0.40", "Mo 0.29 -0.18 1.35", "Mo 1.92 -0.38 -0.26", "Mo -0.82 -1.50 -0.35", "Mo 0.53 1.56 -0.34"], "nearest_slab_atoms_ang": ["F -3.84 0.75 -0.27", "F 1.01 3.45 -0.30", "F 2.17 -0.95 1.85", "F -2.39 -2.93 -0.84", "F 3.78 0.64 -0.91", "F 3.01 -2.32 -1.39", "Ti -1.38 -0.70 -2.75", "Ti 1.16 0.73 -2.74", "F 0.39 -3.79 -1.43", "Ti -1.37 2.19 -2.61", "Ti -3.89 0.72 -2.46", "Ti 1.13 -2.06 -2.48", "Ti 3.71 -0.66 -2.59", "Ti 1.18 3.59 -2.43", "Ti -1.42 -3.62 -2.59"]}}, "lone_adatom": {"binding_against_the_free_atom_eV": {"r²SCAN+rVV10": 0.2, "RPBE": 0.01, "PBEsol": 0.05}, "in_r²SCAN+rVV10": {"each_atom's_nearest_in_the_slab_ang": ["F 3.28"], "heights_over_the_clean_slab's_highest_atom_but_H_ang": [2.81], "largest_move_of_a_slab_atom_but_H_ang": 0.01, "bader_charge_e": 0.1, "atoms'_Hirshfeld_moments_muB": [5.8], "moment_of_the_cell_muB": 6.0, "work_function_eV": 4.36}}, "free_atom's_unpaired_electrons": {"r²SCAN+rVV10": 6.0, "RPBE": 6.0, "PBEsol": 6.0}, "bulk_metal_cohesive_energy_eV": {"r²SCAN+rVV10": 5.99, "RPBE": 5.65, "PBEsol": 7.12}, "clean_slab_in_r²SCAN+rVV10": {"work_function_eV": 4.28}, "other_runs": "Those of the lone adatom, the clean slab and the other references are in this pair's record of two atoms, and each smaller cluster's in its own.", "notes_on_the_results": {"doubts": ["With 4 Mo a learned potential gave a lower structure that came too near its periodic image, such as an endless chain, so a larger cell may hold a lower and longer shape.", "With 1, 2, 3, 4 and 5 Mo a reacted structure lies lower in r²SCAN+rVV10, so the intact ones that the energies use are only metastable."]}, "run_times": ["relaxations with a learned potential, and not DFT, 5 runs (113 atoms): 1 to 40 s each on one shared H100.", "search for a cluster's structures on the learned potential PET-MAD-S v1.6.0 (113 atoms): 1,456 s on 8 vCPUs (AMD EPYC).", "search for a cluster's structures on the learned potential PET-OMat-S v1.0.0 (113 atoms): 544 s on 8 vCPUs (Intel Xeon).", "r²SCAN+rVV10 points of a first look at a cluster, in the DFT code, 11 runs (113 atoms): 115 to 289 s each on 16 vCPUs (AMD EPYC, Intel Xeon).", "r²SCAN+rVV10 points of a first look at a cluster (first steps chosen on PET-MAD-S v1.6.0, corrected to them), in the DFT code, 4 runs (113 atoms): 234 to 331 s each on 16 vCPUs (AMD EPYC, Intel Xeon).", "r²SCAN+rVV10 points of a first look at a cluster (first steps chosen on PET-OMat-S v1.0.0, corrected to them), in the DFT code, 3 runs (113 atoms): 152 to 305 s each on 16 vCPUs (AMD EPYC, Intel Xeon).", "r²SCAN+rVV10 points that relax a cluster (first steps chosen on PET-MAD-S v1.6.0, corrected to them), in the DFT code, 2 runs (113 atoms): 210 to 1,713 s each on 16 vCPUs (AMD EPYC, Intel Xeon).", "r²SCAN+rVV10 points that relax a cluster, with the search for lower states (first steps chosen on PET-MAD-S v1.6.0, corrected to them), in the DFT code (113 atoms): 645 s on 32 vCPUs (AMD EPYC).", "r²SCAN+rVV10 points that relax a cluster, with the search for lower states, in the DFT code, 2 runs (113 atoms): 699 to 848 s each on 32 vCPUs (AMD EPYC).", "RPBE points that relax a cluster, with the search for lower states (first steps chosen on PET-MAD-S v1.6.0, corrected to them), in the DFT code (113 atoms): 2,149 s on 32 vCPUs (Intel Xeon).", "RPBE points that relax a cluster, with the search for lower states, in the DFT code (113 atoms): 575 s on 32 vCPUs (Intel Xeon).", "PBEsol points that relax a cluster, with the search for lower states (first steps chosen on PET-MAD-S v1.6.0, corrected to them), in the DFT code (113 atoms): 1,707 s on 32 vCPUs (AMD EPYC).", "PBEsol points that relax a cluster, with the search for lower states, in the DFT code, 2 runs (113 atoms): 283 to 325 s each on 32 vCPUs (AMD EPYC).", "r²SCAN+rVV10 single points of a cluster lifted off its slab, with the search for lower states, in the DFT code (5 atoms): 177 s on 8 vCPUs (AMD EPYC)."]}